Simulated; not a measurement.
{"material": "Pbam PbZrO₃(001) on I-42m Cu₂HgSiTe₄(001)", "family": "junctions of semiconductors and insulators", "design": {"substrate": "Cu2HgSiTe4", "film": "PbZrO3", "fit": 1}, "method": "One abrupt interface between two stoichiometric slabs in vacuum, at 0 K, with the film strained to the substrate. Indices are on the axes of each space group's standard setting. Each crystal was relaxed beforehand in r²SCAN+rVV10 in VASP. The learned potential PET-MAD ranked its faces and endings, and with D3 chose the arrangement, and but for magnetic metals and some other magnets set the film's thinning and inner displacements and each slab's far face, which DFT holds as they are. r²SCAN+rVV10 in our DFT code (PAW, 480 eV, dipole correction) relaxed up to 6 Å on each side of the interface, and the same atoms of each slab alone, for up to three pairs of endings. The values are those of the pair with the highest work of separation less the cost of its two cuts, which is the potential's less what the bare slabs gain in DFT. Band edges are those of the unstrained bulk crystals in HSE06, plus any spin–orbit shift from r²SCAN in VASP, lined up by the atoms' potentials in each slab's middle, and followed to the interface along any field there.", "check_against_measurements": {"summary": "The valence offsets were compared with published measurements on 103 pairs, whatever face was measured, and the conduction offsets on 40, many of them derived from measured gaps. They were 0.91 and 0.93 eV off (root mean square). Half of the valence offsets were within 0.38 eV, but 19 missed by over 1 eV, and the worst by 3.9 eV. Sorted afterwards, those with a face that is said to be made neutral by a partly filled plane, or with a warning of a field, did no better than predicting no change, and those with a gap of over 6 eV were about 1.2 eV off. The work and the dipole are unchecked. About a fifth of the library was added after this comparison: most of its magnets, ordered alloys and semimetals, every crystal of over 24 atoms, and those with Pr, Nd or a noble gas.", "properties": {"valence offset": {"bar": "missed, with a mean error in a change of 0.92 eV, against a bar of 0.35 and 1.76 for predicting no change", "least_change_taken_as_resolved": "0.95 eV"}, "conduction offset": {"bar": "missed, with a mean error in a change of 0.70 eV, against a bar of 0.35 and 1.42 for predicting no change", "least_change_taken_as_resolved": "0.95 eV"}}}, "warnings": ["Spin–orbit coupling may close or invert Cu₂HgSiTe₄'s gap, which these edges don't allow for, so they may be out by a few tenths of an eV.", "Only those faces of PbZrO₃ that have small cells were tried, so it may have one of lower energy.", "Nothing tests how far the two crystals would react in time, or whether this interface could be grown. Other faces, endings or oxygen contents can give very different values."], "caution": "Some of these results are doubtful; see the notes after them.", "substrate": {"formula": "Cu2HgSiTe4", "space_group": "I-42m", "lattice_lengths_A": [6.121, 6.121, 11.793], "face": "(001)", "cells_in_the_ending": 1, "outer_planes_before_relaxing": "Cu, Te₂ at 1.4 Å, HgSi at 2.9 Å (the cut goes through a plane of Cu₂, and leaves it partly filled, with Cu)", "on_the_relaxed_bare_face": "each element's outermost atom lies at a depth of 0.0 Å for Cu, 0.0 Å for Te, 1.6 Å for Hg and 1.7 Å for Si", "hse06_gap_eV": 0.69, "r2scan_rvv10_gap_without_spin_orbit_coupling_eV": 0.3, "spin_orbit_coupling_included": true, "bare_ionisation_energy_eV": 4.79, "bare_electron_affinity_eV": 4.1}, "film": {"formula": "PbZrO3", "space_group": "Pbam", "lattice_lengths_A": [5.88, 11.804, 8.193], "face": "(001)", "cells_in_the_ending": 1, "outer_planes_before_relaxing": "O₄, Zr₄O₄ at 0.5 Å, Pb₄O₄ at 2.4 Å", "on_the_relaxed_bare_face": "each element's outermost atom lies at a depth of 0.0 Å for O, 0.3 Å for Zr and 1.6 Å for Pb", "note": "The lattice lengths are the unstrained crystal's, and the bare levels the strained film's.", "hse06_gap_eV": 3.53, "r2scan_rvv10_gap_without_spin_orbit_coupling_eV": 3.12, "spin_orbit_coupling_included": true, "bare_ionisation_energy_eV": 5.67, "bare_electron_affinity_eV": 2.14}, "fit": "1 cell of PbZrO₃(001) on 2 of Cu₂HgSiTe₄(001), with [100] along [100], in 74.9 Å² and 184 atoms; the film is strained by +4.1% and +3.7% in the plane and −2.4% along its normal", "values": {"valence_offset_eV": -1.16, "conduction_offset_eV": 1.68, "work_of_separation_J_per_m2": 0.76, "shortest_distance_across_A": 1.91, "interface_dipole_eV": -0.28, "alignment": "straddling (type I), with the lower conduction edge in Cu₂HgSiTe₄ and the higher valence edge in Cu₂HgSiTe₄"}, "standard_errors": {}, "definitions": {"valence_offset_eV": "The film's valence edge less the substrate's.", "conduction_offset_eV": "The film's conduction edge less the substrate's.", "work_of_separation_J_per_m2": "The energy to part the interface into two relaxed slabs, with the film still strained.", "shortest_distance_across_A": "The shortest distance between an atom of the substrate and one of the film.", "interface_dipole_eV": "How far joining raises the film's levels against the substrate's, from where a common vacuum level puts them."}, "search": ["the learned potential PET-MAD, with D3's dispersion, relaxed 30 placings of 3 pairs of endings, and has a work of separation of 0.76 J/m² for this one", "Cu₂HgSiTe₄ ends, before relaxing and in one cell of its face, in Cu, Te₂ at 1.4 Å, HgSi at 2.9 Å (the cut goes through a plane of Cu₂, and leaves it partly filled, with Cu)", "PbZrO₃ ends, before relaxing and in one cell of its face, in O₄, Zr₄O₄ at 0.5 Å, Pb₄O₄ at 2.4 Å"], "other_endings": ["in the same DFT with PbZrO₃ ending in Zr₄O₄, O₄ at 0.5 Å, Pb₄O₄ at 2.3 Å, which ranks 0.03 J/m² behind: valence offset −1.29 eV, conduction offset +1.55 eV, dipole −0.23 eV and work of separation 0.76 J/m², with a bare ionisation energy of 5.84 eV for PbZrO₃ and O–Cu nearest across (its joined cell's furthest atom, of Pb, moved 0.75 Å; less sure, for a rearranged bare slab)", "in the same DFT with PbZrO₃ ending in Pb₄O₄, Zr₄O₄ at 1.9 Å, O₄ at 2.3 Å, which ranks 0.25 J/m² behind: valence offset −1.83 eV, conduction offset +1.01 eV, dipole −0.74 eV and work of separation 0.55 J/m², with a bare ionisation energy of 5.88 eV for PbZrO₃ and O–Cu nearest across (its joined cell's furthest atom, of Pb, moved 0.43 Å; less sure, for a rearranged bare slab)"], "bonding": "shortest distance across 1.91 Å (O–Cu, the film's atom first); contacts within 1.17 times their covalent radii and 0.7 Å of both atoms' shortest: O–Cu 2.7 per nm² at 1.91–1.93 Å, Zr–Te 5.3 per nm² at 3.20–3.24 Å", "structure": {"cell_A": [[6.121, 0.0, 0.0], [0.0, 12.243, 0.0], [0.0, 0.0, 60.48]], "symbols": "Cu Te Te Hg Si Te Te Cu Cu Te Te Hg Si Te Te Cu Cu Te Te Hg Si Te Te Cu Cu Te Te Hg Si Te Te Cu Cu Te Te Hg Si Te Te Cu Cu Te Te Hg Si Te Te Cu Cu Te Te Hg Si Te Te Cu Cu Te Te Hg Si Te Te Cu Pb Pb Pb Pb O O O O O O O O Zr Zr Zr Zr O O O O Pb Pb Pb Pb O O O O O O O O Zr Zr Zr Zr O O O O Pb Pb Pb Pb O O O O O O O O Zr Zr Zr Zr O O O O Pb Pb Pb Pb O O O O O O O O Zr Zr Zr Zr O O O O Pb Pb Pb Pb O O O O O O O O Zr Zr Zr Zr O O O O Pb Pb Pb Pb O O O O O O O O Zr Zr Zr Zr O O O O", "substrate_atoms": 64, "positions_from_the_learned_potential_A": [[3.06, 0.05, 7.26], [1.2, 4.62, 7.29], [4.97, 1.53, 7.29], [3.05, 3.05, 8.78], [6.12, 12.24, 8.95], [4.69, 4.71, 10.5], [1.43, 1.41, 10.51], [6.12, 3.06, 11.85], [3.06, 6.12, 11.85], [4.46, 1.66, 13.21], [1.66, 4.46, 13.21], [0.0, 0.0, 14.8], [3.06, 3.06, 14.8], [1.66, 1.66, 16.4], [4.46, 4.46, 16.4], [3.06, 0.0, 17.75], [0.0, 3.06, 17.75], [1.4, 4.72, 19.1], [4.72, 1.4, 19.1], [3.06, 3.06, 20.7], [0.0, 0.0, 20.7], [4.72, 4.72, 22.3], [1.4, 1.4, 22.3], [6.12, 3.06, 23.65], [3.06, 6.12, 23.65], [4.44, 1.68, 25.0], [1.69, 4.43, 25.0], [6.11, 12.23, 26.5], [3.06, 3.04, 26.65], [1.7, 1.52, 28.14], [4.41, 4.56, 28.14], [6.12, 3.04, 29.24], [3.06, 6.17, 7.26], [1.2, 10.75, 7.29], [4.97, 7.65, 7.29], [3.05, 9.17, 8.78], [6.12, 6.12, 8.95], [4.69, 10.83, 10.5], [1.43, 7.53, 10.51], [6.12, 9.18, 11.85], [3.06, 12.24, 11.85], [4.46, 7.78, 13.21], [1.66, 10.58, 13.21], [0.0, 6.12, 14.8], [3.06, 9.18, 14.8], [1.66, 7.78, 16.4], [4.46, 10.58, 16.4], [3.06, 6.12, 17.75], [0.0, 9.18, 17.75], [1.4, 10.84, 19.1], [4.72, 7.52, 19.1], [3.06, 9.18, 20.7], [0.0, 6.12, 20.7], [4.72, 10.84, 22.3], [1.4, 7.52, 22.3], [6.12, 9.18, 23.65], [3.06, 12.24, 23.65], [4.45, 7.8, 25.0], [1.68, 10.55, 24.99], [6.11, 6.1, 26.49], [3.06, 9.17, 26.64], [1.72, 7.65, 28.13], [4.42, 10.69, 28.14], [6.1, 9.15, 29.22], [4.03, 1.14, 53.15], [1.94, 4.91, 53.15], [0.97, 11.03, 53.16], [5.01, 7.26, 53.16], [4.22, 5.05, 53.22], [1.75, 1.0, 53.22], [1.16, 7.12, 53.22], [4.81, 11.17, 53.22], [2.99, 3.02, 51.52], [6.05, 9.14, 51.52], [2.99, 9.15, 51.45], [6.05, 3.02, 51.45], [1.52, 7.76, 51.32], [4.46, 10.54, 51.31], [1.39, 1.64, 51.31], [4.58, 4.41, 51.32], [2.59, 5.91, 51.12], [3.39, 0.13, 51.11], [0.32, 12.03, 51.12], [5.66, 6.25, 51.11], [4.14, 1.31, 49.23], [1.84, 4.74, 49.24], [1.08, 10.86, 49.23], [4.9, 7.43, 49.24], [4.19, 4.38, 49.26], [1.78, 1.67, 49.26], [1.14, 7.79, 49.26], [4.85, 10.49, 49.26], [3.16, 0.05, 47.49], [2.82, 6.0, 47.49], [5.88, 6.17, 47.49], [0.1, 12.12, 47.49], [4.39, 10.65, 47.25], [1.58, 7.65, 47.25], [4.65, 4.52, 47.25], [1.33, 1.52, 47.25], [2.99, 9.15, 47.09], [6.05, 3.02, 47.09], [2.99, 3.03, 46.89], [6.05, 9.14, 46.89], [4.09, 1.53, 45.25], [1.88, 4.52, 45.25], [1.04, 10.63, 45.25], [4.94, 7.65, 45.25], [4.32, 4.9, 45.25], [1.66, 1.14, 45.25], [1.26, 7.27, 45.25], [4.72, 11.03, 45.25], [2.99, 3.03, 43.61], [6.05, 9.15, 43.61], [2.99, 9.15, 43.41], [6.05, 3.02, 43.41], [1.58, 7.65, 43.25], [4.39, 10.65, 43.25], [1.33, 1.52, 43.25], [4.65, 4.52, 43.25], [2.81, 6.0, 43.01], [3.16, 0.05, 43.01], [0.1, 12.12, 43.01], [5.87, 6.17, 43.01], [4.16, 1.36, 41.25], [1.82, 4.69, 41.25], [1.09, 10.81, 41.25], [4.89, 7.48, 41.25], [4.2, 4.26, 41.25], [1.78, 1.79, 41.25], [1.14, 7.91, 41.25], [4.84, 10.38, 41.25], [3.16, 0.05, 39.5], [2.82, 6.0, 39.5], [5.88, 6.17, 39.5], [0.1, 12.12, 39.5], [4.39, 10.65, 39.25], [1.58, 7.65, 39.25], [4.65, 4.52, 39.25], [1.33, 1.52, 39.25], [2.99, 9.15, 39.09], [6.05, 3.02, 39.09], [2.99, 3.03, 38.9], [6.05, 9.14, 38.89], [4.09, 1.53, 37.26], [1.88, 4.52, 37.25], [1.04, 10.63, 37.26], [4.94, 7.65, 37.25], [4.32, 4.9, 37.25], [1.66, 1.14, 37.25], [1.26, 7.27, 37.25], [4.72, 11.03, 37.25], [2.99, 3.03, 35.61], [6.05, 9.15, 35.61], [2.97, 9.16, 35.41], [6.0, 3.03, 35.45], [1.61, 7.56, 35.25], [4.39, 10.6, 35.28], [1.29, 1.61, 35.3], [4.59, 4.64, 35.23], [2.9, 6.03, 35.1], [3.18, 0.02, 35.01], [0.11, 12.16, 35.03], [5.93, 6.18, 35.01], [4.18, 1.38, 33.35], [1.44, 4.7, 32.71], [1.17, 10.93, 33.32], [4.96, 7.48, 32.99], [4.42, 4.26, 33.22], [1.68, 1.66, 33.25], [1.28, 7.83, 33.21], [4.85, 10.49, 33.25], [3.17, 0.04, 31.49], [2.93, 6.07, 31.42], [5.98, 6.0, 31.48], [0.11, 12.15, 31.4], [4.55, 10.75, 31.33], [1.73, 7.84, 31.28], [4.43, 4.46, 31.29], [1.5, 1.49, 31.29], [3.13, 9.21, 31.24], [6.09, 3.02, 31.18], [2.91, 3.08, 31.16], [0.01, 9.11, 31.13]], "relaxed_positions_A": [[3.06, 0.05, 7.26], [1.2, 4.62, 7.29], [4.97, 1.53, 7.29], [3.05, 3.05, 8.78], [6.12, 12.24, 8.95], [4.69, 4.71, 10.5], [1.43, 1.41, 10.51], [6.12, 3.06, 11.85], [3.06, 6.12, 11.85], [4.46, 1.66, 13.21], [1.66, 4.46, 13.21], [0.0, 0.0, 14.8], [3.06, 3.06, 14.8], [1.66, 1.66, 16.4], [4.46, 4.46, 16.4], [3.06, 0.0, 17.75], [0.0, 3.06, 17.75], [1.4, 4.72, 19.1], [4.72, 1.4, 19.1], [3.06, 3.06, 20.7], [0.0, 0.0, 20.7], [4.72, 4.72, 22.3], [1.4, 1.4, 22.3], [6.12, 3.06, 23.65], [3.06, 6.12, 23.65], [4.45, 1.67, 24.99], [1.67, 4.44, 24.99], [6.12, 12.23, 26.51], [3.06, 3.05, 26.63], [1.7, 1.54, 28.15], [4.41, 4.55, 28.15], [6.11, 3.04, 29.23], [3.06, 6.17, 7.26], [1.2, 10.75, 7.29], [4.97, 7.65, 7.29], [3.05, 9.17, 8.78], [6.12, 6.12, 8.95], [4.69, 10.83, 10.5], [1.43, 7.53, 10.51], [6.12, 9.18, 11.85], [3.06, 12.24, 11.85], [4.46, 7.78, 13.21], [1.66, 10.58, 13.21], [0.0, 6.12, 14.8], [3.06, 9.18, 14.8], [1.66, 7.78, 16.4], [4.46, 10.58, 16.4], [3.06, 6.12, 17.75], [0.0, 9.18, 17.75], [1.4, 10.84, 19.1], [4.72, 7.52, 19.1], [3.06, 9.18, 20.7], [0.0, 6.12, 20.7], [4.72, 10.84, 22.3], [1.4, 7.52, 22.3], [6.12, 9.18, 23.65], [3.06, 12.24, 23.65], [4.45, 7.8, 24.98], [1.67, 10.56, 24.98], [6.11, 6.11, 26.5], [3.06, 9.18, 26.62], [1.72, 7.66, 28.13], [4.41, 10.68, 28.14], [6.11, 9.15, 29.2], [4.03, 1.15, 53.18], [1.94, 4.92, 53.19], [0.97, 11.04, 53.19], [5.01, 7.27, 53.19], [4.22, 5.06, 53.25], [1.75, 1.01, 53.25], [1.16, 7.13, 53.25], [4.81, 11.18, 53.25], [2.99, 3.04, 51.55], [6.05, 9.16, 51.56], [2.99, 9.16, 51.48], [6.05, 3.03, 51.48], [1.52, 7.77, 51.35], [4.45, 10.55, 51.35], [1.39, 1.65, 51.35], [4.58, 4.43, 51.35], [2.59, 5.93, 51.15], [3.39, 0.14, 51.14], [0.32, 12.05, 51.15], [5.65, 6.26, 51.15], [4.14, 1.33, 49.27], [1.84, 4.76, 49.27], [1.08, 10.87, 49.27], [4.9, 7.44, 49.27], [4.19, 4.39, 49.29], [1.78, 1.68, 49.29], [1.14, 7.8, 49.29], [4.85, 10.51, 49.29], [3.16, 0.06, 47.53], [2.82, 6.02, 47.52], [5.88, 6.18, 47.52], [0.1, 12.14, 47.52], [4.39, 10.66, 47.28], [1.58, 7.66, 47.28], [4.64, 4.54, 47.28], [1.33, 1.54, 47.28], [2.99, 9.16, 47.12], [6.04, 3.03, 47.12], [2.99, 3.04, 46.93], [6.05, 9.16, 46.92], [4.09, 1.55, 45.28], [1.88, 4.53, 45.28], [1.04, 10.65, 45.28], [4.94, 7.66, 45.28], [4.32, 4.91, 45.28], [1.66, 1.16, 45.28], [1.26, 7.28, 45.28], [4.72, 11.04, 45.28], [2.99, 3.04, 43.64], [6.05, 9.16, 43.64], [2.99, 9.16, 43.45], [6.05, 3.03, 43.44], [1.58, 7.66, 43.28], [4.39, 10.66, 43.28], [1.33, 1.54, 43.28], [4.64, 4.53, 43.29], [2.81, 6.01, 43.04], [3.16, 0.06, 43.04], [0.1, 12.14, 43.04], [5.87, 6.18, 43.04], [4.15, 1.37, 41.28], [1.82, 4.7, 41.28], [1.09, 10.83, 41.28], [4.89, 7.49, 41.28], [4.2, 4.27, 41.28], [1.78, 1.8, 41.28], [1.14, 7.92, 41.28], [4.84, 10.39, 41.28], [3.16, 0.06, 39.53], [2.82, 6.02, 39.53], [5.88, 6.18, 39.53], [0.1, 12.14, 39.53], [4.39, 10.66, 39.28], [1.58, 7.66, 39.28], [4.64, 4.54, 39.28], [1.33, 1.54, 39.28], [2.99, 9.16, 39.13], [6.04, 3.03, 39.12], [2.99, 3.04, 38.93], [6.05, 9.16, 38.93], [4.09, 1.55, 37.29], [1.88, 4.53, 37.28], [1.04, 10.65, 37.29], [4.94, 7.66, 37.29], [4.32, 4.91, 37.29], [1.66, 1.16, 37.29], [1.26, 7.28, 37.29], [4.72, 11.04, 37.29], [2.99, 3.04, 35.64], [6.05, 9.16, 35.64], [2.97, 9.17, 35.45], [6.0, 3.05, 35.49], [1.61, 7.59, 35.29], [4.4, 10.61, 35.32], [1.29, 1.63, 35.33], [4.59, 4.63, 35.27], [2.89, 6.03, 35.1], [3.17, 0.03, 35.02], [0.11, 12.18, 35.05], [5.92, 6.19, 35.01], [4.21, 1.37, 33.38], [1.5, 4.76, 32.82], [1.2, 10.96, 33.36], [4.96, 7.46, 33.07], [4.37, 4.25, 33.27], [1.69, 1.7, 33.29], [1.27, 7.88, 33.25], [4.85, 10.48, 33.29], [3.17, 0.05, 31.55], [2.92, 6.09, 31.48], [5.96, 6.0, 31.54], [0.11, 12.17, 31.44], [4.57, 10.76, 31.38], [1.73, 7.87, 31.33], [4.45, 4.46, 31.34], [1.52, 1.52, 31.35], [3.13, 9.22, 31.24], [6.07, 3.02, 31.16], [2.91, 3.09, 31.16], [0.02, 9.14, 31.11]], "largest_force_eV_per_A": 0.057}, "notes_on_the_results": {"known_limit": "Our DFT code often warns that a k-mesh, which is shifted off Γ, lacks the crystal's symmetry. For 107 bulk crystals with that warning, the HSE06 gaps were within 0.1 eV of VASP's. Its effect on the slabs is untested. ", "warnings": ["Cu₂HgSiTe₄'s bare levels, and so the dipole, are those of its partly filled plane, and may be far from a real surface's. So may the line-up, where the crystals hardly bond.", "In the slab of PbZrO₃, the elements' potentials have shifted from the bulk's by amounts that differ by 0.35 eV, and their mean places its edges.", "Alone, the slab of Cu₂HgSiTe₄ has rearranged, moving an atom of Cu by 1.3 Å. Its bare levels are that slab's, and the work is measured against it."]}, "run_times": ["structure search with the learned potential PET-MAD and D3 (184 atoms): 1,078 s on 16 vCPUs (AMD EPYC).", "r²SCAN+rVV10 potentials and edges of a bulk crystal in our DFT code, 2 runs (8 to 40 atoms): 10 to 16 s each on 16 vCPUs (AMD EPYC, Intel Xeon).", "HSE06 band edges of a bulk crystal in our DFT code (8 atoms): 24 s on 16 vCPUs (AMD EPYC).", "HSE06 band edges of a bulk crystal in our DFT code (40 atoms): 50 s on 60 vCPUs (AMD EPYC).", "r²SCAN+rVV10 relaxation of a slab in our DFT code, 7 runs (64 to 184 atoms): 90 to 2,455 s each on 16 vCPUs (AMD EPYC, Intel Xeon).", "r²SCAN+rVV10 single point of a slab in our DFT code, 7 runs (64 to 184 atoms): 46 to 798 s each on 16 vCPUs (AMD EPYC, Intel Xeon)."]}